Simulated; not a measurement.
{"material": "I4/mmm TiAl₃(001) on Cmc2₁ K₂Se₃(010)", "family": "metals on semiconductors and insulators", "design": {"substrate": "K2Se3", "film": "TiAl3", "fit": 1}, "method": "One abrupt interface between two stoichiometric slabs in vacuum, at 0 K, with the film strained to the substrate. Indices are on the axes of each space group's standard setting. Each crystal was relaxed beforehand in r²SCAN+rVV10 in VASP. The learned potential PET-MAD ranked its faces and endings, and with D3 chose the arrangement, and but for magnetic metals and some other magnets set the film's thinning and inner displacements and each slab's far face, which DFT holds as they are. r²SCAN+rVV10 in our DFT code (PAW, 480 eV, dipole correction) relaxed up to 6 Å on each side of the interface, and the same atoms of each slab alone, for up to three pairs of endings. The values are those of the pair with the highest work of separation less the cost of its two cuts, which is the potential's less what the bare slabs gain in DFT. Band edges are those of the unstrained bulk crystals in HSE06, plus any spin–orbit shift from r²SCAN in VASP, lined up by the atoms' potentials in each slab's middle, and followed to the interface along any field there.", "check_against_measurements": {"summary": "The barriers were compared with published measurements on 249 pairs, whatever face was measured and with a pair's two barriers related by its measured gap, and were 0.45 eV off for electrons and 0.53 for holes (root mean square), with the largest misses on wide gaps. Their differences between two substrates under one metal beat predicting none, though for electrons only narrowly without the gaps of over 5 eV, but those between two metals on one substrate didn't: they were 0.44 eV off against 0.38, though 70% of those measured at 0.2 eV or more had the right sign. The works were compared with those of 62 pairs, mostly from liquid drops on ceramics or glass and then raised by 28% (the median by which the solid metals' calculated surface energies exceed their liquids' measured surface tensions), and were 0.76 J/m² too high on average, most of all on nitrides, SiC and diamond, and their differences were worse than predicting none (1.04 against 0.54 J/m²). The dipole is unchecked. Where two metals' barriers were calculated to differ by 0.65 eV or more, the measured difference was typically a third of that, so a ranking of metals is the calculation's, and may not hold in real contacts. The 25 electron barriers that were calculated at 0.6 eV or less, with 1.5 eV or more for holes, were 0.5 eV too low on average. About a fifth of the library was added after this comparison: most of its magnets, ordered alloys and semimetals, every crystal of over 24 atoms, and those with Pr, Nd or a noble gas. Eleven electron barriers with those metals, seven of them Cr's, were then 0.77 eV off, or 0.43 without Cr on BN, which was 2.2 eV too low. Three more were stopped unfinished.", "properties": {"electron barrier": {"bar": "missed, with an error in a change of substrate of 0.63 eV, against a bar of 0.40 and 1.31 for predicting no change", "least_change_taken_as_resolved": "0.65 eV"}, "hole barrier": {"bar": "missed, with an error in a change of substrate of 0.80 eV, against a bar of 0.40 and 1.71 for predicting no change", "least_change_taken_as_resolved": "0.8 eV"}}, "failed": {"a barrier's change between two metals on one substrate": "an error of 0.44 eV, against a bar of 0.40 and 0.38 for predicting no change", "work of separation": "an error in a change of 1.04 J/m², against a bar of 0.45 and 0.54 for predicting no change"}}, "known_limit": "Against measurements of liquid metals on crystals with a gap, this method's works of separation did worse than predicting no change. They are those of ideal, clean faces, and can be many times the measured ones, above all on diamond, SiC and nitrides.", "warnings": ["Nothing tests how far the two crystals would react in time, or whether this interface could be grown. Other faces, endings or oxygen contents can give very different values."], "caution": "Some of these results are doubtful; see the notes after them.", "substrate": {"formula": "K2Se3", "space_group": "Cmc2_1", "lattice_lengths_A": [7.626, 10.361, 7.578], "face": "(010)", "cells_in_the_ending": 1, "outer_planes_before_relaxing": "Se, Se₂ at 0.5 Å, K₂ at 1.2 Å", "on_the_relaxed_bare_face": "each element's outermost atom lies at a depth of 0.0 Å for Se and 1.1 Å for K", "hse06_gap_eV": 1.48, "r2scan_rvv10_gap_without_spin_orbit_coupling_eV": 0.92, "spin_orbit_coupling_included": true, "bare_ionisation_energy_eV": 5.33, "bare_electron_affinity_eV": 3.85}, "film": {"formula": "TiAl3", "space_group": "I4/mmm", "lattice_lengths_A": [3.816, 3.816, 8.548], "face": "(001)", "cells_in_the_ending": 1, "outer_planes_before_relaxing": "TiAl, Al₂ at 2.1 Å", "on_the_relaxed_bare_face": "each element's outermost atom lies at a depth of 0.0 Å for Al and 0.1 Å for Ti", "note": "The lattice lengths are the unstrained crystal's, and the bare levels the strained film's.", "bare_work_function_eV": 4.36}, "fit": "4 cells of TiAl₃(001) on 1 of K₂Se₃(010), with [010] along [001], in 57.8 Å² and 98 atoms; the film is strained by −0.1% and −0.7% in the plane and +0.2% along its normal", "values": {"electron_barrier_eV": 0.18, "hole_barrier_eV": 1.3, "work_of_separation_J_per_m2": 2.25, "shortest_distance_across_A": 2.48, "interface_dipole_eV": 0.33}, "standard_errors": {"electron_barrier_eV": 0.2, "hole_barrier_eV": 0.2, "interface_dipole_eV": 0.2}, "definitions": {"electron_barrier_eV": "The substrate's conduction edge less the Fermi level.", "hole_barrier_eV": "The Fermi level less the substrate's valence edge.", "work_of_separation_J_per_m2": "The energy to part the interface into two relaxed slabs, with the film still strained.", "shortest_distance_across_A": "The shortest distance between an atom of the substrate and one of the film.", "interface_dipole_eV": "How far joining raises the film's levels against the substrate's, from where a common vacuum level puts them.", "standard_errors": "Rough allowances for tied endings, a field in a slab, charge in r²SCAN's bands or a semimetal's gap on the k-mesh. They aren't statistical, and leave out the method's own error."}, "search": ["the learned potential PET-MAD, with D3's dispersion, relaxed 32 placings of 4 pairs of endings, and has a work of separation of 2.23 J/m² for this one", "K₂Se₃ ends, before relaxing and in one cell of its face, in Se, Se₂ at 0.5 Å, K₂ at 1.2 Å", "TiAl₃ ends, before relaxing and in one cell of its face, in TiAl, Al₂ at 2.1 Å"], "other_endings": ["in the same DFT with TiAl₃ ending in Al₂, TiAl at 2.1 Å, which ranks 0.38 J/m² behind: electron barrier 0.29 eV, hole barrier 1.19 eV, dipole +0.08 eV and work of separation 1.91 J/m², with a bare work function of 4.23 eV for TiAl₃ and Al–Se nearest across (its joined cell's furthest atom, of Se, moved 3.66 Å; less sure, for charge in r²SCAN's own bands, states deep in a bare slab's gap, a rearranged joined cell and the start of a reaction or of mixing)", "in the same DFT with K₂Se₃ ending in K₂, Se₂ at 0.8 Å, Se at 1.3 Å, Se at 2.1 Å and TiAl₃ ending in Al₂, TiAl at 2.1 Å, which ranks 0.85 J/m² behind: electron barrier 0.93 eV, hole barrier 0.56 eV, dipole +0.96 eV and work of separation 1.40 J/m², with a bare ionisation energy of 3.82 eV for K₂Se₃, a bare work function of 4.23 eV for TiAl₃ and Al–Se nearest across (its joined cell's furthest atom, of Se, moved 3.17 Å; less sure, for a rearranged joined cell and the start of a reaction or of mixing)"], "bonding": "shortest distance across 2.48 Å (Al–Se, the film's atom first); contacts within 1.17 times their covalent radii and 0.7 Å of both atoms' shortest: Al–Se 5.2 per nm² at 2.48–2.64 Å, Ti–Se 10.4 per nm² at 2.53–2.80 Å, Al–K 1.7 per nm² at 3.53 Å", "structure": {"cell_A": [[7.578, 0.0, 0.0], [0.0, 7.626, 0.0], [0.0, 0.0, 51.2]], "symbols": "Se Se Se K K K K Se Se Se Se Se Se K K K K Se Se Se Se Se Se K K K K Se Se Se Se Se Se K K K K Se Se Se Se Se Se K K K K Se Se Se Al Al Ti Al Al Al Ti Al Al Al Ti Al Al Al Ti Al Al Al Ti Al Al Al Ti Al Al Al Ti Al Al Al Ti Al Al Al Ti Al Al Al Ti Al Al Al Ti Al Al Al Ti Al", "substrate_atoms": 50, "positions_from_the_learned_potential_A": [[5.35, 3.83, 6.9], [6.55, 5.75, 7.56], [6.53, 1.88, 7.54], [1.6, 3.81, 7.95], [4.04, 7.63, 8.34], [0.03, 0.01, 10.11], [5.51, 3.81, 10.14], [2.67, 1.94, 10.68], [2.66, 5.69, 10.67], [1.28, 3.81, 11.23], [5.04, 0.0, 12.11], [6.44, 1.87, 12.64], [6.44, 5.76, 12.64], [1.68, 7.63, 13.26], [3.81, 3.81, 13.43], [0.02, 3.81, 15.15], [5.47, 0.0, 15.32], [2.66, 5.76, 15.94], [2.66, 1.87, 15.94], [1.25, 0.0, 16.47], [5.04, 3.81, 17.29], [6.44, 5.68, 17.82], [6.44, 1.95, 17.82], [1.68, 3.81, 18.44], [3.81, 0.0, 18.61], [0.02, 7.63, 20.33], [5.47, 3.81, 20.5], [2.66, 1.95, 21.12], [2.66, 5.68, 21.12], [1.25, 3.81, 21.65], [5.04, 0.0, 22.47], [6.44, 1.87, 23.0], [6.44, 5.76, 23.0], [1.68, 7.63, 23.62], [3.81, 3.81, 23.79], [0.02, 3.81, 25.51], [5.47, 0.0, 25.68], [2.66, 5.76, 26.3], [2.66, 1.87, 26.3], [1.26, 0.0, 26.89], [4.98, 3.82, 27.47], [6.39, 5.68, 28.13], [6.38, 1.95, 28.11], [1.6, 3.82, 28.79], [3.86, 7.61, 28.9], [0.25, 0.06, 30.41], [5.14, 3.78, 30.51], [3.03, 1.76, 31.83], [3.02, 5.75, 31.83], [0.3, 3.74, 31.86], [0.93, 7.57, 44.3], [6.61, 5.66, 44.3], [0.93, 5.66, 42.26], [6.61, 7.57, 42.2], [6.61, 5.66, 40.11], [0.92, 7.57, 40.11], [6.62, 7.57, 37.99], [0.92, 5.66, 37.99], [0.93, 7.57, 35.84], [6.62, 5.67, 35.84], [4.7, 1.79, 33.73], [6.68, 7.57, 33.73], [4.72, 7.57, 44.3], [2.82, 5.66, 44.3], [4.72, 5.66, 42.26], [2.82, 7.57, 42.2], [2.82, 5.66, 40.11], [4.71, 7.57, 40.11], [2.82, 7.57, 37.97], [4.72, 5.67, 38.0], [4.73, 7.57, 35.87], [2.82, 5.67, 35.87], [0.99, 1.93, 33.64], [2.8, 7.57, 33.75], [0.93, 3.76, 44.3], [6.61, 1.85, 44.3], [0.93, 1.85, 42.26], [6.61, 3.76, 42.2], [6.61, 1.85, 40.11], [0.92, 3.76, 40.11], [6.61, 3.76, 37.98], [0.92, 1.85, 37.99], [0.93, 3.75, 35.84], [6.62, 1.84, 35.84], [4.7, 5.72, 33.73], [6.53, 3.76, 33.87], [4.72, 3.76, 44.3], [2.82, 1.85, 44.3], [4.72, 1.85, 42.26], [2.82, 3.76, 42.2], [2.82, 1.85, 40.11], [4.71, 3.76, 40.11], [2.82, 3.76, 37.98], [4.72, 1.84, 38.0], [4.72, 3.76, 35.92], [2.83, 1.84, 35.87], [0.99, 5.57, 33.63], [2.93, 3.76, 33.89]], "relaxed_positions_A": [[5.35, 3.83, 6.9], [6.55, 5.75, 7.56], [6.53, 1.88, 7.54], [1.6, 3.81, 7.95], [4.04, 7.63, 8.34], [0.03, 0.01, 10.11], [5.51, 3.81, 10.14], [2.67, 1.94, 10.68], [2.66, 5.69, 10.67], [1.28, 3.81, 11.23], [5.04, 0.0, 12.11], [6.44, 1.87, 12.64], [6.44, 5.76, 12.64], [1.68, 7.63, 13.26], [3.81, 3.81, 13.43], [0.02, 3.81, 15.15], [5.47, 0.0, 15.32], [2.66, 5.76, 15.94], [2.66, 1.87, 15.94], [1.25, 0.0, 16.47], [5.04, 3.81, 17.29], [6.44, 5.68, 17.82], [6.44, 1.95, 17.82], [1.68, 3.81, 18.44], [3.81, 0.0, 18.61], [0.02, 7.63, 20.33], [5.47, 3.81, 20.5], [2.66, 1.95, 21.12], [2.66, 5.68, 21.12], [1.25, 3.81, 21.65], [5.04, 0.0, 22.47], [6.44, 1.87, 23.0], [6.44, 5.76, 23.0], [1.68, 7.63, 23.62], [3.81, 3.81, 23.79], [0.02, 3.81, 25.51], [5.47, 0.0, 25.68], [2.66, 5.76, 26.3], [2.66, 1.87, 26.3], [1.23, 0.0, 26.86], [4.99, 3.82, 27.49], [6.43, 5.68, 28.1], [6.43, 1.94, 28.09], [1.63, 3.81, 28.81], [3.89, 7.61, 28.93], [0.25, 0.02, 30.43], [5.2, 3.79, 30.56], [3.04, 1.69, 31.8], [3.02, 5.83, 31.8], [0.43, 3.75, 31.85], [0.91, 7.57, 44.31], [6.59, 5.67, 44.31], [0.91, 5.66, 42.27], [6.6, 7.57, 42.21], [6.6, 5.66, 40.12], [0.91, 7.57, 40.12], [6.6, 7.57, 37.99], [0.9, 5.67, 37.99], [0.91, 7.57, 35.83], [6.6, 5.67, 35.83], [4.69, 1.83, 33.72], [6.65, 7.57, 33.76], [4.7, 7.57, 44.31], [2.8, 5.67, 44.31], [4.7, 5.66, 42.27], [2.81, 7.57, 42.21], [2.81, 5.66, 40.12], [4.7, 7.57, 40.12], [2.8, 7.57, 37.97], [4.7, 5.67, 38.0], [4.71, 7.57, 35.83], [2.8, 5.68, 35.86], [0.93, 1.92, 33.63], [2.78, 7.57, 33.76], [0.91, 3.76, 44.31], [6.59, 1.85, 44.31], [0.91, 1.85, 42.27], [6.6, 3.76, 42.21], [6.6, 1.85, 40.12], [0.91, 3.76, 40.12], [6.6, 3.76, 37.97], [0.9, 1.85, 37.99], [0.89, 3.76, 35.85], [6.6, 1.85, 35.84], [4.68, 5.69, 33.72], [6.5, 3.76, 33.82], [4.7, 3.76, 44.31], [2.8, 1.85, 44.31], [4.7, 1.85, 42.27], [2.81, 3.76, 42.21], [2.81, 1.85, 40.12], [4.7, 3.76, 40.12], [2.8, 3.76, 37.98], [4.7, 1.84, 38.0], [4.69, 3.76, 35.92], [2.8, 1.83, 35.86], [0.93, 5.59, 33.62], [2.88, 3.76, 33.92]], "largest_force_eV_per_A": 0.038}, "notes_on_the_results": {"warnings": ["Alone, the slab of K₂Se₃ has states deep in its gap, as a face that isn't fully reconstructed does. Its bare levels, the dipole and the work may therefore be far from a real surface's, and so may the line-up where the crystals hardly bond.", "The Fermi level has reached r²SCAN's own conduction band, whose carriers hold it back, so the barriers are less sure. The edges are read just behind the relaxed atoms.", "The crystals have begun to react or mix, and the values include that. These atoms have lost at least half of their shortest bonds to their own crystal, and are bonded to the other: 2 Se of K₂Se₃ (from Se to Ti) and 1 Se of K₂Se₃ (from Se to Al)."]}, "run_times": ["structure search with the learned potential PET-MAD and D3 (98 atoms): 189 s on 16 vCPUs (AMD EPYC).", "r²SCAN+rVV10 potentials and edges of a bulk crystal in our DFT code (10 atoms): 14 s on 16 vCPUs (AMD EPYC).", "HSE06 band edges of a bulk crystal in our DFT code (10 atoms): 18 s on 16 vCPUs (AMD EPYC).", "r²SCAN+rVV10 relaxation of a slab in our DFT code, 7 runs (48 to 98 atoms): 25 to 448 s each on 16 vCPUs (AMD EPYC, Intel Xeon).", "r²SCAN+rVV10 single point of a slab in our DFT code, 7 runs (48 to 98 atoms): 14 to 213 s each on 16 vCPUs (AMD EPYC, Intel Xeon)."]}